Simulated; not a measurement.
{"series": "Clusters of 4 atoms on W(110)", "what_changes": "the metal", "about": "These values are gathered from the members' own records, and the series may have further members that aren't given here. A pair of members is compared in the methods that have both. The methods disagree on it if two put it in opposite orders, each by more than any stated margin, and it's otherwise too close to tell if one is within that margin. Signs are counted likewise. A percentage is null where the mean size is within the margin. Agreement between methods doesn't show that they're right.", "quantities": [{"quantity": "heaped less flat, for the whole cluster (positive if flat is lower), in eV", "methods_and_checks": ["Slab DFT in our DFT code, on the lowest flat and heaped clusters that a search with learned potentials and DFT found. Each semilocal method relaxed those, and any hybrid's or VASP's values are single points. A positive binding is a gain. One that breaks or much stretches a bond of the slab counts as reacted, and is used only where no other was found, or where most clusters react. A cluster is heaped if an atom sits on top of others, or stands over 1.2 Å above one and clearly further from the slab, so an upright one counts. Any other is called flat, and can be tilted, puckered or even three-dimensional. Either may be a saddle. This method missed our own marks against measurements. In r²SCAN+rVV10, dimers' binding on metals had a median error of 47% (0.09 eV; always guessing the measured median gives 34%), too strong in 6 of 14, with the right sign in 10 of 11 changes over 0.1 eV. Lone atoms' binding, nearly all on metals, had a median error of 26% (0.53 eV; always guessing the measured median gives 15%), too strong in 21 of 26, with the right sign in 48 of 62 changes over 0.1 eV. Whether the flat cluster of six is the lower gave the observed wetting in 50 of 59 pairs, and wrongly said 'wets' in 9 and 'does not wet' in 0, while guessing that metals alone are wetted gets 50. No nitride, silica or passivated face was among these. The search can miss a form's lowest cluster, and the slab, its mesh or a sheet's cell can be too small. A search of twice the effort from another seed, on 25 random pairs whose surface mostly stays intact, ended over 0.1 eV lower for 8 of 129 structures and as much higher for 1 (by at most 1.2 eV, or 11% of that one's binding against free atoms). It found 6 forms that the first hadn't, and missed 3. With a denser mesh (and a metal one layer thicker) or a wider sheet, the binding per atom of 12 clusters of four against free atoms moved by at most 0.09 eV (2%). Heaped less flat moved by at most 0.11 eV (10% of its mean size), but for one case whose new search missed the lowest heap, by 2.0 eV."], "members": [{"member": "Ag", "r²SCAN+rVV10": 1.0, "RPBE": 0.71, "PBEsol": 0.96}, {"member": "Al", "r²SCAN+rVV10": 1.65, "RPBE": 1.3, "PBEsol": 1.56}, {"member": "Au", "note": "Its own record lists doubts.", "r²SCAN+rVV10": 0.81, "RPBE": 0.65, "PBEsol": 0.74}, {"member": "Cu", "r²SCAN+rVV10": 1.35, "RPBE": 1.04, "PBEsol": 1.32}, {"member": "Fe", "r²SCAN+rVV10": 1.86, "RPBE": 1.67}, {"member": "In", "r²SCAN+rVV10": 1.15, "RPBE": 0.77, "PBEsol": 1.07}, {"member": "Ir", "r²SCAN+rVV10": 3.12, "RPBE": 2.81, "PBEsol": 2.93}, {"member": "Mg", "note": "Its own record lists doubts.", "r²SCAN+rVV10": 1.7, "RPBE": 1.31, "PBEsol": 1.6}, {"member": "Mn", "r²SCAN+rVV10": 1.79, "RPBE": 1.4, "PBEsol": 1.41}, {"member": "Mo", "r²SCAN+rVV10": 2.68, "RPBE": 2.25, "PBEsol": 2.45}, {"member": "Nb", "note": "Its own record lists doubts.", "r²SCAN+rVV10": 2.69, "RPBE": 2.42, "PBEsol": 2.63}, {"member": "Ni", "r²SCAN+rVV10": 1.81, "RPBE": 1.7}, {"member": "Pd", "note": "Its own record lists doubts.", "r²SCAN+rVV10": 2.25, "RPBE": 1.98, "PBEsol": 2.17}, {"member": "Pt", "note": "Its own record lists doubts.", "r²SCAN+rVV10": 2.29, "RPBE": 1.97, "PBEsol": 2.22}, {"member": "Re", "r²SCAN+rVV10": 2.57, "RPBE": 2.08, "PBEsol": 2.43}, {"member": "Sn", "note": "Its own record lists doubts.", "r²SCAN+rVV10": 1.67, "RPBE": 1.43, "PBEsol": 1.56}, {"member": "Ta", "r²SCAN+rVV10": 3.01, "RPBE": 2.66, "PBEsol": 2.92}, {"member": "W", "r²SCAN+rVV10": 2.75, "RPBE": 2.25, "PBEsol": 2.5}, {"member": "Zn", "r²SCAN+rVV10": 1.26, "RPBE": 0.82, "PBEsol": 1.14}], "agreement": {"margin": 0.05, "RPBE against r²SCAN+rVV10": {"on_each_member's_sign": {"agree": 19, "disagree": 0}, "on_each_pair's_order": {"agree": 160, "disagree": 1, "too_close_to_tell": 10}, "mean_difference": -0.326, "mean_absolute_difference_as_percent_of_the_mean_size": 16.5, "mean_absolute_difference_in_changes_between_members_as_percent_of_their_mean_size": 15.0}, "PBEsol against r²SCAN+rVV10": {"on_each_member's_sign": {"agree": 17, "disagree": 0}, "on_each_pair's_order": {"agree": 124, "disagree": 4, "too_close_to_tell": 8}, "mean_difference": -0.125, "mean_absolute_difference_as_percent_of_the_mean_size": 6.3, "mean_absolute_difference_in_changes_between_members_as_percent_of_their_mean_size": 10.7}}}, {"quantity": "binding per atom, against lone adatoms, in eV", "methods_and_checks": ["Slab DFT in our DFT code, on the lowest flat and heaped clusters that a search with learned potentials and DFT found. Each semilocal method relaxed those, and any hybrid's or VASP's values are single points. A positive binding is a gain. One that breaks or much stretches a bond of the slab counts as reacted, and is used only where no other was found, or where most clusters react. A cluster is heaped if an atom sits on top of others, or stands over 1.2 Å above one and clearly further from the slab, so an upright one counts. Any other is called flat, and can be tilted, puckered or even three-dimensional. Either may be a saddle. This method missed our own marks against measurements. In r²SCAN+rVV10, dimers' binding on metals had a median error of 47% (0.09 eV; always guessing the measured median gives 34%), too strong in 6 of 14, with the right sign in 10 of 11 changes over 0.1 eV. Lone atoms' binding, nearly all on metals, had a median error of 26% (0.53 eV; always guessing the measured median gives 15%), too strong in 21 of 26, with the right sign in 48 of 62 changes over 0.1 eV. Whether the flat cluster of six is the lower gave the observed wetting in 50 of 59 pairs, and wrongly said 'wets' in 9 and 'does not wet' in 0, while guessing that metals alone are wetted gets 50. No nitride, silica or passivated face was among these. The search can miss a form's lowest cluster, and the slab, its mesh or a sheet's cell can be too small. A search of twice the effort from another seed, on 25 random pairs whose surface mostly stays intact, ended over 0.1 eV lower for 8 of 129 structures and as much higher for 1 (by at most 1.2 eV, or 11% of that one's binding against free atoms). It found 6 forms that the first hadn't, and missed 3. With a denser mesh (and a metal one layer thicker) or a wider sheet, the binding per atom of 12 clusters of four against free atoms moved by at most 0.09 eV (2%). Heaped less flat moved by at most 0.11 eV (10% of its mean size), but for one case whose new search missed the lowest heap, by 2.0 eV."], "members": [{"member": "Ag", "r²SCAN+rVV10": 0.1, "RPBE": 0.01, "PBEsol": 0.11}, {"member": "Al", "r²SCAN+rVV10": 0.33, "RPBE": 0.31, "PBEsol": 0.34}, {"member": "Au", "note": "Its own record lists doubts.", "r²SCAN+rVV10": 0.04, "RPBE": -0.04, "PBEsol": 0.05}, {"member": "Bi", "note": "Its own record lists doubts.", "r²SCAN+rVV10": -0.11, "RPBE": -0.12, "PBEsol": -0.09}, {"member": "Cu", "r²SCAN+rVV10": 0.22, "RPBE": 0.13, "PBEsol": 0.22}, {"member": "Fe", "r²SCAN+rVV10": 0.2, "RPBE": 0.16}, {"member": "In", "r²SCAN+rVV10": 0.22, "RPBE": 0.13, "PBEsol": 0.23}, {"member": "Ir", "r²SCAN+rVV10": 0.19, "RPBE": 0.12, "PBEsol": 0.23}, {"member": "Mg", "note": "Its own record lists doubts.", "r²SCAN+rVV10": 0.04, "RPBE": 0.07, "PBEsol": 0.06}, {"member": "Mn", "r²SCAN+rVV10": 0.19, "RPBE": 0.18, "PBEsol": 0.27}, {"member": "Mo", "r²SCAN+rVV10": 0.28, "RPBE": 0.22, "PBEsol": 0.37}, {"member": "Nb", "note": "Its own record lists doubts.", "r²SCAN+rVV10": 0.41, "RPBE": 0.39, "PBEsol": 0.51}, {"member": "Ni", "r²SCAN+rVV10": 0.23, "RPBE": 0.16}, {"member": "Pd", "note": "Its own record lists doubts.", "r²SCAN+rVV10": 0.11, "RPBE": 0.03, "PBEsol": 0.12}, {"member": "Pt", "note": "Its own record lists doubts.", "r²SCAN+rVV10": 0.14, "RPBE": 0.05, "PBEsol": 0.17}, {"member": "Re", "r²SCAN+rVV10": 0.15, "RPBE": 0.08, "PBEsol": 0.25}, {"member": "Rh", "r²SCAN+rVV10": 0.15, "RPBE": 0.08, "PBEsol": 0.17}, {"member": "Ru", "r²SCAN+rVV10": 0.04, "RPBE": 0.01, "PBEsol": 0.09}, {"member": "Sb", "note": "Its own record lists doubts.", "r²SCAN+rVV10": -0.2, "RPBE": -0.19, "PBEsol": -0.16}, {"member": "Sn", "note": "Its own record lists doubts.", "r²SCAN+rVV10": 0.16, "RPBE": 0.13, "PBEsol": 0.17}, {"member": "Ta", "r²SCAN+rVV10": 0.53, "RPBE": 0.46, "PBEsol": 0.58}, {"member": "Ti", "r²SCAN+rVV10": 0.16, "RPBE": 0.25, "PBEsol": 0.35}, {"member": "W", "r²SCAN+rVV10": 0.43, "RPBE": 0.36, "PBEsol": 0.5}, {"member": "Zn", "r²SCAN+rVV10": 0.2, "RPBE": 0.1, "PBEsol": 0.2}], "agreement": {"margin": 0.04, "RPBE against r²SCAN+rVV10": {"on_each_member's_sign": {"agree": 19, "disagree": 0, "too_close_to_tell": 5}, "on_each_pair's_order": {"agree": 205, "disagree": 4, "too_close_to_tell": 67}, "mean_difference": -0.0471, "mean_absolute_difference_as_percent_of_the_mean_size": 28.8, "mean_absolute_difference_in_changes_between_members_as_percent_of_their_mean_size": 28.3}, "PBEsol against r²SCAN+rVV10": {"on_each_member's_sign": {"agree": 19, "disagree": 0, "too_close_to_tell": 3}, "on_each_pair's_order": {"agree": 180, "disagree": 3, "too_close_to_tell": 48}, "mean_difference": 0.0436, "mean_absolute_difference_as_percent_of_the_mean_size": 21.8, "mean_absolute_difference_in_changes_between_members_as_percent_of_their_mean_size": 25.9}}}, {"quantity": "energy per atom over the bulk metal, in eV", "methods_and_checks": ["Slab DFT in our DFT code, on the lowest flat and heaped clusters that a search with learned potentials and DFT found. Each semilocal method relaxed those, and any hybrid's or VASP's values are single points. A positive binding is a gain. One that breaks or much stretches a bond of the slab counts as reacted, and is used only where no other was found, or where most clusters react. A cluster is heaped if an atom sits on top of others, or stands over 1.2 Å above one and clearly further from the slab, so an upright one counts. Any other is called flat, and can be tilted, puckered or even three-dimensional. Either may be a saddle. This method missed our own marks against measurements. In r²SCAN+rVV10, dimers' binding on metals had a median error of 47% (0.09 eV; always guessing the measured median gives 34%), too strong in 6 of 14, with the right sign in 10 of 11 changes over 0.1 eV. Lone atoms' binding, nearly all on metals, had a median error of 26% (0.53 eV; always guessing the measured median gives 15%), too strong in 21 of 26, with the right sign in 48 of 62 changes over 0.1 eV. Whether the flat cluster of six is the lower gave the observed wetting in 50 of 59 pairs, and wrongly said 'wets' in 9 and 'does not wet' in 0, while guessing that metals alone are wetted gets 50. No nitride, silica or passivated face was among these. The search can miss a form's lowest cluster, and the slab, its mesh or a sheet's cell can be too small. A search of twice the effort from another seed, on 25 random pairs whose surface mostly stays intact, ended over 0.1 eV lower for 8 of 129 structures and as much higher for 1 (by at most 1.2 eV, or 11% of that one's binding against free atoms). It found 6 forms that the first hadn't, and missed 3. With a denser mesh (and a metal one layer thicker) or a wider sheet, the binding per atom of 12 clusters of four against free atoms moved by at most 0.09 eV (2%). Heaped less flat moved by at most 0.11 eV (10% of its mean size), but for one case whose new search missed the lowest heap, by 2.0 eV."], "members": [{"member": "Ag", "r²SCAN+rVV10": -0.1, "RPBE": -0.31, "PBEsol": -0.14}, {"member": "Al", "r²SCAN+rVV10": -0.87, "RPBE": -0.72, "PBEsol": -0.77}, {"member": "Au", "note": "Its own record lists doubts.", "r²SCAN+rVV10": -0.43, "RPBE": -0.69, "PBEsol": -0.44}, {"member": "Cu", "r²SCAN+rVV10": -0.01, "RPBE": -0.16, "PBEsol": -0.02}, {"member": "Fe", "r²SCAN+rVV10": 0.18, "RPBE": 0.07}, {"member": "Ir", "r²SCAN+rVV10": -0.38, "RPBE": -0.58, "PBEsol": -0.28}, {"member": "Mg", "note": "Its own record lists doubts.", "r²SCAN+rVV10": -0.66, "RPBE": -0.5, "PBEsol": -0.62}, {"member": "Mo", "r²SCAN+rVV10": 0.47, "RPBE": 0.38, "PBEsol": 0.54}, {"member": "Nb", "note": "Its own record lists doubts.", "r²SCAN+rVV10": 0.02, "RPBE": 0.01, "PBEsol": 0.11}, {"member": "Ni", "r²SCAN+rVV10": -0.1, "RPBE": -0.34}, {"member": "Pd", "note": "Its own record lists doubts.", "r²SCAN+rVV10": -0.7, "RPBE": -0.91, "PBEsol": -0.71}, {"member": "Pt", "note": "Its own record lists doubts.", "r²SCAN+rVV10": -0.92, "RPBE": -1.1, "PBEsol": -0.85}, {"member": "Re", "r²SCAN+rVV10": 0.86, "RPBE": 0.72, "PBEsol": 0.92}, {"member": "Rh", "r²SCAN+rVV10": -0.68, "RPBE": -0.85, "PBEsol": -0.58}, {"member": "Ru", "r²SCAN+rVV10": 0.02, "RPBE": -0.17, "PBEsol": 0.15}, {"member": "Ta", "r²SCAN+rVV10": 0.39, "RPBE": 0.32, "PBEsol": 0.41}, {"member": "Ti", "r²SCAN+rVV10": -0.43, "RPBE": -0.36, "PBEsol": -0.37}, {"member": "W", "r²SCAN+rVV10": 1.02, "RPBE": 0.87, "PBEsol": 1.01}, {"member": "Zn", "r²SCAN+rVV10": -0.48, "RPBE": -0.5, "PBEsol": -0.44}], "agreement": {"margin": 0.04, "RPBE against r²SCAN+rVV10": {"on_each_member's_sign": {"agree": 16, "disagree": 0, "too_close_to_tell": 3}, "on_each_pair's_order": {"agree": 153, "disagree": 7, "too_close_to_tell": 11}, "mean_difference": -0.106, "mean_absolute_difference_as_percent_of_the_mean_size": 31.9, "mean_absolute_difference_in_changes_between_members_as_percent_of_their_mean_size": 21.7}, "PBEsol against r²SCAN+rVV10": {"on_each_member's_sign": {"agree": 14, "disagree": 0, "too_close_to_tell": 3}, "on_each_pair's_order": {"agree": 128, "disagree": 0, "too_close_to_tell": 8}, "mean_difference": 0.0471, "mean_absolute_difference_as_percent_of_the_mean_size": 11.4, "mean_absolute_difference_in_changes_between_members_as_percent_of_their_mean_size": 8.7}}}]}